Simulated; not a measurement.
{"formula": "K2Ti2Sn2O7", "space_group": "P-3m1", "property": "orbital make-up of the electronic states", "method": {"name": "r²SCAN, with Löwdin's projections of the states", "program": "our DFT code", "known_error": "In our tests on 61 crystals, our DFT code and VASP agreed within 0.05 eV on a centre and 1 point on a share nine times in ten, but another choice of orbitals often changes a share by 10 to 60% of itself, and typically moves a centre by 0.1 eV, or by 0.3 for an early metal's d and 0.7 for a metal's p."}, "notes": ["Our DFT code projects the states on free atoms' orbitals, made orthogonal by Löwdin's method, and our own script averages over energy, so counts and shares are approximate.", "A shell's centre is the mean energy of the middle 80% of its filled states, over all its element's atoms, and its marks are the means around their 10% and 90% points. Its count includes its share of the bonds, so a formally empty shell has one too.", "What a shell has below the lowest energy that is counted, as in the 2s bands of N, O and F, is left out, so its count can be short.", "Energies are from the valence-band top, and states are counted down to −12 eV, or −17 for K 3p and Sn 5s. A shell may have gaps between its marks, so its centre is a mean and needn't be a level. Weight in a distant band can pull a mark far out, and the centre too.", "The shares of the highest filled and the lowest empty state are means over any states that are degenerate with them. Those within 0.3 eV can differ, since a flatter band nearby can outweigh that state.", "The rest of the states lies in shells that aren't named, such as most elements' outer s, or in no orbital, as between the atoms. Most metals' empty p shells aren't projected on, so their neighbours' counts and shares take in part of that weight.", "These states are calculated without spin–orbit coupling, which would split Sn 5p.", "The remaining notes are on the crystal's structure and ground state.", "The gap in r²SCAN is typically 20 to 30% too narrow, by our tests."], "structure": {"cell": {"a": 5.888, "c": 7.884}, "sites": [["K", "2d", "1/3", "2/3", 0.4079], ["Ti", "2c", 0, 0, 0.231], ["Sn", "2d", "1/3", "2/3", 0.857], ["O", "1a", 0, 0, 0], ["O", "6i", 0.1694, 0.8306, 0.6999]], "relaxed_in": "r²SCAN", "starting_structure": "a guess, made by putting other elements into another crystal's structure, and relaxing or resizing it with learned potentials"}, "values": {"filled_shells": {"K 3p": {"electrons_per_atom": 6.0, "centre_eV": -12.84, "lower_mark_eV": -12.9, "upper_mark_eV": -12.7}, "Ti 3d": {"electrons_per_atom": 2.1, "centre_eV": -3.84, "lower_mark_eV": -5.1, "upper_mark_eV": -2.5}, "Sn 5s": {"electrons_per_atom": 1.5, "centre_eV": -4.24, "lower_mark_eV": -6.9, "upper_mark_eV": -0.6}, "Sn 5p": {"electrons_per_atom": 1.3, "centre_eV": -2.92, "lower_mark_eV": -4.5, "upper_mark_eV": -0.7}, "O 2p": {"electrons_per_atom": 5.0, "centre_eV": -3.2, "lower_mark_eV": -5.0, "upper_mark_eV": -1.9}}, "shares_within_0.3_eV_of_the_valence_band_top_percent": {"Sn 5s": 41, "O 2p": 29, "Sn 5p": 24, "Ti 3d": 3, "the rest": 3}, "shares_within_0.3_eV_of_the_conduction_band_bottom_percent": {"Ti 3d": 50, "Sn 5p": 34, "O 2p": 5, "the rest": 10}, "shares_of_the_highest_filled_state_percent": {"Sn 5s": 44, "O 2p": 30, "Sn 5p": 23, "Ti 3d": 1, "the rest": 2}, "shares_of_the_lowest_empty_state_percent": {"Sn 5p": 57, "Ti 3d": 12, "O 2p": 6, "the rest": 25}}, "ground_state": {"method": "r²SCAN", "program": "our DFT code", "energy_above_hull_meV_per_atom": 0, "magnetic_order": "none"}, "notes_on_the_results": {"notes": ["The highest energy at which K 3p holds most of the states is −12.69 eV, and the next band begins 5.75 eV above that."]}, "run_times": {"this_property": ["Our DFT code, r²SCAN single point with density of states (13 atoms, 100 k-points, 847-point k-mesh for the density of states): 7 s on 16 vCPUs (AMD EPYC)."]}}